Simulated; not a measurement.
{"property": "local vibrational modes of a defect", "host": "polar orthorhombic HfO₂", "formula": "HfO2", "defect": "an interstitial H", "symbol": "H_i", "charge": "-1", "space_group_of_the_host": "Pca2_1", "series": ["Local modes of an interstitial atom in polar orthorhombic HfO₂", "Local modes of H_i in polar orthorhombic HfO₂, by charge", "Local modes of H_i(-1) across hosts"], "method": "Every value is calculated by DFT, and not measured, in the plane-wave PAW program VASP 6.6.1, and is in the meta-GGA r²SCAN unless it's under another method's name. The cell has 144 sites, on the lattice of r²SCAN in our DFT code, with one mean-value k-point, a cutoff of 500 eV and the PAW files H_GW, Hf_sv_GW and O_GW_new. Its charge has a uniform background, and its forces no correction for that. Each run began with a rough one in PBEsol, from neutral atoms, whose mismatch in charge can set off a BRMIX warning there. The form and spin that it starts from were the lowest at this charge in HSE06, in a search of many sites, shapes and spins in our DFT code, on an earlier build, in which this charge is stable for some Fermi levels. That leaves out states whose carrier spreads into the host's bands. Such a search misses a lower form in about 4% of cases. r²SCAN relaxed that start, and moved the light atom (H#1) by ±0.02 Å along three axes. The other force constants began as the perfect supercell's in r²SCAN, with guessed springs for new bonds. Those that a local mode needs were then calculated, by further moves along it, until at least 95% of it lay along calculated moves. That analysis is by our own code. To compare methods, r²SCAN, the screened hybrid HSE06 and the GGAs PBEsol and RPBE were each set to relax the defect in a cell of 96 sites with one k-point, and to move it there along the highest of those modes, up to three (only the highest of a degenerate set), allowing for a small change in their shape. All keep that one lattice. Each method's own would change its values. There is no dispersion term, spin–orbit coupling, temperature or zero-point expansion of the lattice.", "lab_check": "For modes of H, r²SCAN passed a check against 43 measured lines, mostly stretches, in Si, Ge, III–V and II–VI compounds and oxides. Taking the anharmonic fundamental where one is given, it was 3.3% off on average and 12% at worst, and its changes between defects in one host were 15% off, with the right sign in all 61 that were over 3%. Ten of those stretches have only a harmonic value, which was 5% too high on average. With the same anharmonic shifts, HSE06 was about 4% off (mostly too high), PBEsol 6% (mostly too low) and RPBE 3%. Over both H and heavier atoms, 45 isotope shifts were 4.6% off. Most of the measured lines were read in abstracts, reviews and tables, and no mode in a gap of the host's bands was among them.", "known_error": "Most defects' modes in such crystals differ by under 3% between this cell and a smaller one. But among those for which the smaller was given up, as here, they differed by up to 15%, and no cell larger than this one was tried. Harder PAW files at 950 eV changed 115 defects' modes by 0.5% on average and 7% at most. Moving every atom changed three defects' by at most 0.2%. A mode near a band's edge can count as local in one cell and not in another, and one can be missed if it's weakly localised, above all in a gap, or if it lies mostly on a displaced neighbour. Under 1,000 cm⁻¹ HSE06's values, which come from its forces, are now and then rough. ", "definitions": "A local mode here lies outside the perfect crystal's phonon bands (over 1% above their top, or in a gap and 2.5% clear of them), and has at least 30% of its kinetic energy on the light atoms and their neighbours. The defect's other atoms may have modes of their own, which are given apart, and only where they were calculated and lie over 2% above the bands. The point group is that of the atoms within about 3 Å of the defect, to 0.05 Å. Modes that it makes degenerate are given as one, at their mean, since the cell's shape and its k-points can split them, and can lower the point group too. Wavenumbers are harmonic unless they're called anharmonic, and are for each element's commonest isotope. Whether a mode shows in infrared absorption or Raman scattering isn't calculated. A light atom's force constants and own wavenumbers are with every other atom held, along its three principal axes, and aren't lines of a spectrum. Its quartiles are those of the wavenumbers among which its kinetic energy along that axis is shared once all atoms move. Inside the host's bands these are rough, since they rest mostly on the perfect crystal's force constants, and are no sharp lines. A small v is a vacancy.", "notes": ["A smaller cell, of 96 sites, was tried first and given up. A light atom's bond came out 0.5% off the search's."], "structure_in_r²SCAN": {"shape": "One H lies between the sites, with 2 Hf at 1.94 to 2.00 Å and 4 O at 2.10 to 2.29 Å. Of the host's other atoms, these have drawn together: Hf–O from 3.25 to 2.54 Å.", "point_group": "C1", "atoms_Å": {"H#1": "0.000 0.000 0.000", "Hf#2": "0.170 0.163 1.925", "Hf#3": "-1.948 0.105 -0.439", "O#4": "-0.558 -1.196 -1.638", "O#5": "-0.970 1.722 0.815", "O#6": "1.819 1.167 0.758", "O#7": "-1.618 -0.841 1.391", "O#8": "1.058 -1.608 1.333", "Hf#9": "0.532 2.417 -0.503"}, "largest_force_left_eV/Å": 0.009}, "electrons_in_r²SCAN": {"net_spin_μB": 0, "least_gap_within_one_spin_at_the_k_point_eV": 4.17, "energies_of_other_net_spins_above_it_unrelaxed_with_96_sites_and_one_k_point_eV": {"2 μB": 4.33}}, "top_of_the_host's_phonon_bands_in_r²SCAN": "786 cm⁻¹, from the force constants of a perfect cell of 144 sites. Those lack the long-range field of the longest longitudinal optical waves, which may lie higher, or in a gap. Without that field a gap among the optical bands can also close, and a mode in it then isn't listed.", "local_modes": [{"r²SCAN_wavenumber_cm⁻¹": 1596, "degeneracy": 1, "lies": "103% above the host's phonon bands", "shares_of_its_kinetic_energy": {"H#1": 0.98}, "moves_for_a_longest_of_1": {"H#1": "0.17 0.35 0.92"}, "changes_of_bonds_with_those_moves": {"H#1–Hf#2": -0.96, "H#1–Hf#3": 0.35, "H#1–O#4": 0.99, "H#1–O#5": -0.57, "H#1–O#6": -0.63, "H#1–O#7": -0.31, "H#1–O#8": -0.36, "H#1–Hf#9": -0.19}, "isotopes_in_r²SCAN": [{"change": "D in place of H at H#1", "wavenumber_cm⁻¹": 1139, "shift_cm⁻¹": -456.5, "ratio_of_H's_to_D's": 1.401}], "by_method_with_96_sites_and_one_k_point_cm⁻¹": {"r²SCAN": 1596, "HSE06": 1589, "PBEsol": 1529, "RPBE": 1581}, "methods'_range_as_%_of_their_mean": 4.3}, {"r²SCAN_wavenumber_cm⁻¹": 1337, "degeneracy": 1, "lies": "70% above the host's phonon bands", "shares_of_its_kinetic_energy": {"H#1": 0.96}, "moves_for_a_longest_of_1": {"H#1": "0.95 -0.29 -0.07"}, "changes_of_bonds_with_those_moves": {"H#1–Hf#3": 0.93, "H#1–O#5": 0.72, "H#1–O#6": -0.61, "H#1–O#7": 0.62, "H#1–O#8": -0.61}, "isotopes_in_r²SCAN": [{"change": "D in place of H at H#1", "wavenumber_cm⁻¹": 967, "shift_cm⁻¹": -370.3, "ratio_of_H's_to_D's": 1.383}], "by_method_with_96_sites_and_one_k_point_cm⁻¹": {"r²SCAN": 1359, "HSE06": 1359, "PBEsol": 1313, "RPBE": 1334}, "methods'_range_as_%_of_their_mean": 3.4}, {"r²SCAN_wavenumber_cm⁻¹": 1122, "degeneracy": 1, "lies": "43% above the host's phonon bands", "shares_of_its_kinetic_energy": {"H#1": 0.9, "O#5": 0.04, "O#7": 0.03}, "moves_for_a_longest_of_1": {"H#1": "-0.26 -0.88 0.40", "O#5": "-0.03 0.02 0.03"}, "changes_of_bonds_with_those_moves": {"H#1–Hf#2": -0.3, "H#1–Hf#3": -0.12, "H#1–O#4": -0.27, "H#1–O#5": 0.49, "H#1–O#6": 0.54, "H#1–O#7": -0.79, "H#1–O#8": -0.74, "H#1–Hf#9": 0.98}, "isotopes_in_r²SCAN": [{"change": "D in place of H at H#1", "wavenumber_cm⁻¹": 849, "shift_cm⁻¹": -273.5, "ratio_of_H's_to_D's": 1.322}], "by_method_with_96_sites_and_one_k_point_cm⁻¹": {"r²SCAN": 1126, "HSE06": 1132, "PBEsol": 1063, "RPBE": 1085}, "methods'_range_as_%_of_their_mean": 6.3}], "light_atoms_in_r²SCAN": [{"atom": "H#1", "neighbours_Å": {"Hf#2": 1.939, "Hf#3": 1.999, "O#4": 2.103, "O#5": 2.137, "O#6": 2.29, "O#7": 2.293, "O#8": 2.342, "Hf#9": 2.526}, "principal_axes": [{"axis": "0.17 0.35 0.92", "force_constant_eV/Å²": 9.29, "own_wavenumber_cm⁻¹": 1583, "quartiles_cm⁻¹": [1600, 1600, 1600]}, {"axis": "0.96 -0.27 -0.07", "force_constant_eV/Å²": 6.42, "own_wavenumber_cm⁻¹": 1316, "quartiles_cm⁻¹": [1340, 1340, 1340]}, {"axis": "0.23 0.90 -0.38", "force_constant_eV/Å²": 4.29, "own_wavenumber_cm⁻¹": 1076, "quartiles_cm⁻¹": [1120, 1120, 1120]}], "harmonic_zero_point_energy_saved_by_D_meV": 71}], "bonds_by_method_with_96_sites_and_one_k_point_Å": {"mean from H#1 to Hf#2 and Hf#3": {"r²SCAN": 1.964, "HSE06": 1.967, "PBEsol": 1.982, "RPBE": 1.97}}, "host_crystal": {"primitive_cell_Å": ["0.0000 5.0301 0.0000", "0.0000 0.0000 5.0588", "5.2461 0.0000 0.0000"], "supercell_matrices": {"144 sites": [[-2, 1, -1], [1, -2, -1], [-1, -2, 1]], "96 sites": [[0, 0, 2], [1, 2, 0], [-2, 0, 1]]}}, "run_times": ["r²SCAN relaxation, force constants and local modes, in VASP, in the small cell (97 atoms): 2,676 s on 16 vCPUs (AMD EPYC).", "r²SCAN relaxation, force constants and local modes, in VASP, in the main cell (145 atoms): 4,909 s on 32 vCPUs (AMD EPYC).", "r²SCAN relaxation and displacements, in VASP, in the small cell (97 atoms): 2,565 s on 16 vCPUs (AMD EPYC).", "HSE06 relaxation and displacements, in VASP, in the small cell (97 atoms): 4,864 s on 32 vCPUs (AMD EPYC).", "PBEsol relaxation and displacements, in VASP, in the small cell (97 atoms): 1,329 s on 16 vCPUs (AMD EPYC).", "RPBE relaxation and displacements, in VASP, in the small cell (97 atoms): 1,152 s on 16 vCPUs (AMD EPYC).", "r²SCAN single point at another spin, in VASP, in the small cell (97 atoms): 193 s on 32 vCPUs (AMD EPYC)."]}